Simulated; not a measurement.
{"series": "Defects on a site of As in zinc-blende AlAs, at the charge -1", "what_changes": "the guest", "about": "These values are gathered from the members' own records, and the series may have further members that aren't given here. A pair of members is compared in the methods that have both. The methods disagree on it if two put it in opposite orders, each by more than any stated margin, and it's otherwise too close to tell if one is within that margin. Signs are counted likewise. A percentage is null where the mean size is within the margin. Agreement between methods doesn't show that they're right.", "quantities": [{"quantity": "the relaxation volume with the Fermi level tied to the valence band's edge, in Å³", "methods_and_checks": ["Plane-wave PAW DFT, from supercells' stresses, with each method on its own lattice. Against measurements, and as a share of their mean size, HSE06 missed the volumes of 12 dopants in Si, Ge, GaAs and diamond by 20% on average, the pressure shifts of 16 levels in Si, Ge, GaAs and InP by 19%, and the traceless dipoles of 6 defects in Si and diamond by 26%, with every clear sign right. Most of those levels' shifts are largely the band's own. No other host was checked, and so no oxide or nitride."], "members": [{"member": "Al on a site of As", "HSE06": 10.6, "DD-r²SCAN": 10.9, "r²SCAN": 10.8}, {"member": "C on a site of As", "HSE06": -29.4, "DD-r²SCAN": -28.4, "r²SCAN": -28.7}, {"member": "O on a site of As", "HSE06": -25.5, "DD-r²SCAN": -24.6, "r²SCAN": -24.6}, {"member": "a vacancy of As", "HSE06": -25.4, "DD-r²SCAN": -23.8, "r²SCAN": -24.0}], "agreement": {"margin": 0.7, "all methods": {"on_each_member's_sign": {"agree": 4, "disagree": 0}, "on_each_pair's_order": {"agree": 5, "disagree": 0, "too_close_to_tell": 1}}, "DD-r²SCAN against HSE06": {"on_each_member's_sign": {"agree": 4, "disagree": 0}, "on_each_pair's_order": {"agree": 5, "disagree": 0, "too_close_to_tell": 1}, "mean_difference": 0.95, "mean_absolute_difference_as_percent_of_the_mean_size": 4.2, "mean_absolute_difference_in_changes_between_members_as_percent_of_their_mean_size": 3.3}, "r²SCAN against HSE06": {"on_each_member's_sign": {"agree": 4, "disagree": 0}, "on_each_pair's_order": {"agree": 5, "disagree": 0, "too_close_to_tell": 1}, "mean_difference": 0.8, "mean_absolute_difference_as_percent_of_the_mean_size": 3.5, "mean_absolute_difference_in_changes_between_members_as_percent_of_their_mean_size": 3.2}}}]}